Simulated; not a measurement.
{"series": "Grain boundaries in NiAl (CsCl type): the misorientation of the (310) twin, on other planes through [001]", "what_changes": "the plane's inclination to (310)", "about": "These values are gathered from the members' own records, and the series may have further members that aren't given here. A pair of members is compared in the methods that have both. The methods disagree on it if two put it in opposite orders, each by more than any stated margin, and it's otherwise too close to tell if one is within that margin. Signs are counted likewise. A percentage is null where the mean size is within the margin. Agreement between methods doesn't show that they're right.", "quantities": [{"quantity": "the boundary's energy, in J/m²", "methods_and_checks": ["DFT at 0 K in the DFT code, on the lowest form that a search with potentials found, but for any that was set aside. r²SCAN relaxed it, and PBEsol and RPBE are single points, scaled to their own bulk volumes. The boundary has the crystal's own composition. The parted faces keep the boundary's repeat, with no larger reconstruction, and may keep part of the boundary. A larger repeat or a further search may find a weaker cut. Our energies of conducting compounds' boundaries have no lab check, as we found no usable measurement."], "members": [{"member": "0.0°, Σ5 (310)[001] symmetric tilt boundary", "r²SCAN": 1.22, "PBEsol": 1.16, "RPBE": 1.009}, {"member": "18.4°, Σ5 (430)/(100)[001] asymmetric tilt boundary", "r²SCAN": 1.351, "PBEsol": 1.267, "RPBE": 1.107}, {"member": "45.0°, Σ5 (210)[001] symmetric tilt boundary", "r²SCAN": 1.189, "PBEsol": 1.079, "RPBE": 0.974}], "agreement": {"margin": 0.02, "all methods": {"on_each_member's_sign": {"agree": 3, "disagree": 0}, "on_each_pair's_order": {"agree": 3, "disagree": 0}}, "PBEsol against r²SCAN": {"on_each_member's_sign": {"agree": 3, "disagree": 0}, "on_each_pair's_order": {"agree": 3, "disagree": 0}, "mean_difference": -0.0847, "mean_absolute_difference_as_percent_of_the_mean_size": 6.8, "mean_absolute_difference_in_changes_between_members_as_percent_of_their_mean_size": 30.9}, "RPBE against r²SCAN": {"on_each_member's_sign": {"agree": 3, "disagree": 0}, "on_each_pair's_order": {"agree": 3, "disagree": 0}, "mean_difference": -0.223, "mean_absolute_difference_as_percent_of_the_mean_size": 17.8, "mean_absolute_difference_in_changes_between_members_as_percent_of_their_mean_size": 20.4}}}, {"quantity": "the work of separation, in J/m²", "methods_and_checks": ["DFT at 0 K in the DFT code, on the lowest form that a search with potentials found, but for any that was set aside. r²SCAN relaxed it, and PBEsol and RPBE are single points, scaled to their own bulk volumes. The boundary has the crystal's own composition. The parted faces keep the boundary's repeat, with no larger reconstruction, and may keep part of the boundary. A larger repeat or a further search may find a weaker cut. Our energies of conducting compounds' boundaries have no lab check, as we found no usable measurement."], "members": [{"member": "0.0°, Σ5 (310)[001] symmetric tilt boundary", "r²SCAN": 3.52, "PBEsol": 3.66, "RPBE": 2.84}, {"member": "18.4°, Σ5 (430)/(100)[001] asymmetric tilt boundary", "r²SCAN": 3.2, "PBEsol": 3.36, "RPBE": 2.6}, {"member": "45.0°, Σ5 (210)[001] symmetric tilt boundary", "r²SCAN": 3.28, "PBEsol": 3.47, "RPBE": 2.67}], "agreement": {"margin": 0.04, "all methods": {"on_each_member's_sign": {"agree": 3, "disagree": 0}, "on_each_pair's_order": {"agree": 3, "disagree": 0}}, "PBEsol against r²SCAN": {"on_each_member's_sign": {"agree": 3, "disagree": 0}, "on_each_pair's_order": {"agree": 3, "disagree": 0}, "mean_difference": 0.163, "mean_absolute_difference_as_percent_of_the_mean_size": 4.9, "mean_absolute_difference_in_changes_between_members_as_percent_of_their_mean_size": 15.6}, "RPBE against r²SCAN": {"on_each_member's_sign": {"agree": 3, "disagree": 0}, "on_each_pair's_order": {"agree": 3, "disagree": 0}, "mean_difference": -0.63, "mean_absolute_difference_as_percent_of_the_mean_size": 18.9, "mean_absolute_difference_in_changes_between_members_as_percent_of_their_mean_size": 25.0}}}, {"quantity": "the excess volume, in Å³/Å²", "methods_and_checks": ["DFT at 0 K in the DFT code, on the lowest form that a search with potentials found, but for any that was set aside. r²SCAN relaxed it, and PBEsol and RPBE are single points, scaled to their own bulk volumes. The boundary has the crystal's own composition. The parted faces keep the boundary's repeat, with no larger reconstruction, and may keep part of the boundary. A larger repeat or a further search may find a weaker cut. Our energies of conducting compounds' boundaries have no lab check, as we found no usable measurement."], "members": [{"member": "0.0°, Σ5 (310)[001] symmetric tilt boundary", "r²SCAN": 0.39}, {"member": "18.4°, Σ5 (430)/(100)[001] asymmetric tilt boundary", "r²SCAN": 0.43}, {"member": "45.0°, Σ5 (210)[001] symmetric tilt boundary", "r²SCAN": 0.34}]}]}